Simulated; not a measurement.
{"material": "P6₃/mmc Co(0001) on R-3m CsICl₂(12-32)", "family": "metals on semiconductors and insulators", "design": {"substrate": "CsICl2", "film": "Co", "fit": 1}, "method": "One abrupt interface between two stoichiometric slabs in vacuum, at 0 K, with the film strained to the substrate. Indices are on the axes of each space group's standard setting. Each crystal was relaxed beforehand in r²SCAN+rVV10 in VASP. The learned potential PET-MAD ranked its faces and endings, and with D3 chose the arrangement, and but for magnetic metals and some other magnets set the film's thinning and inner displacements and each slab's far face, which DFT holds as they are. r²SCAN+rVV10 in our DFT code (PAW, 480 eV, dipole correction) relaxed up to 6 Å on each side of the interface, and the same atoms of each slab alone, for up to three pairs of endings. The values are those of the pair with the highest work of separation less the cost of its two cuts, which is the potential's less what the bare slabs gain in DFT. Band edges are those of the unstrained bulk crystals in HSE06, plus any spin–orbit shift from r²SCAN in VASP, lined up by the atoms' potentials in each slab's middle, and followed to the interface along any field there.", "check_against_measurements": {"summary": "The barriers were compared with published measurements on 249 pairs, whatever face was measured and with a pair's two barriers related by its measured gap, and were 0.45 eV off for electrons and 0.53 for holes (root mean square), with the largest misses on wide gaps. Their differences between two substrates under one metal beat predicting none, though for electrons only narrowly without the gaps of over 5 eV, but those between two metals on one substrate didn't: they were 0.44 eV off against 0.38, though 70% of those measured at 0.2 eV or more had the right sign. The works were compared with those of 62 pairs, mostly from liquid drops on ceramics or glass and then raised by 28% (the median by which the solid metals' calculated surface energies exceed their liquids' measured surface tensions), and were 0.76 J/m² too high on average, most of all on nitrides, SiC and diamond, and their differences were worse than predicting none (1.04 against 0.54 J/m²). The dipole is unchecked. Where two metals' barriers were calculated to differ by 0.65 eV or more, the measured difference was typically a third of that, so a ranking of metals is the calculation's, and may not hold in real contacts. The 25 electron barriers that were calculated at 0.6 eV or less, with 1.5 eV or more for holes, were 0.5 eV too low on average. About a fifth of the library was added after this comparison: most of its magnets, ordered alloys and semimetals, every crystal of over 24 atoms, and those with Pr, Nd or a noble gas. Eleven electron barriers with those metals, seven of them Cr's, were then 0.77 eV off, or 0.43 without Cr on BN, which was 2.2 eV too low. Three more were stopped unfinished.", "properties": {"electron barrier": {"bar": "missed, with an error in a change of substrate of 0.63 eV, against a bar of 0.40 and 1.31 for predicting no change", "least_change_taken_as_resolved": "0.65 eV"}, "hole barrier": {"bar": "missed, with an error in a change of substrate of 0.80 eV, against a bar of 0.40 and 1.71 for predicting no change", "least_change_taken_as_resolved": "0.8 eV"}}, "failed": {"a barrier's change between two metals on one substrate": "an error of 0.44 eV, against a bar of 0.40 and 0.38 for predicting no change", "work of separation": "an error in a change of 1.04 J/m², against a bar of 0.45 and 0.54 for predicting no change"}}, "known_limit": "Against measurements of liquid metals on crystals with a gap, this method's works of separation did worse than predicting no change. They are those of ideal, clean faces, and can be many times the measured ones, above all on diamond, SiC and nitrides.", "warnings": ["Nothing tests how far the two crystals would react in time, or whether this interface could be grown. Other faces, endings or oxygen contents can give very different values."], "caution": "Some of these results are doubtful; see the notes after them.", "substrate": {"formula": "CsICl2", "space_group": "R-3m", "lattice_lengths_A": [6.236, 6.236, 12.248], "face": "(12-32)", "cells_in_the_ending": 1, "outer_planes_before_relaxing": "Cl, CsI at 0.8 Å, Cl at 1.6 Å, Cl at 1.9 Å", "on_the_relaxed_bare_face": "each element's outermost atom lies at a depth of 0.0 Å for Cl, 0.7 Å for I and 1.0 Å for Cs", "hse06_gap_eV": 3.21, "r2scan_rvv10_gap_without_spin_orbit_coupling_eV": 2.47, "spin_orbit_coupling_included": true, "bare_ionisation_energy_eV": 6.52, "bare_electron_affinity_eV": 3.32}, "film": {"formula": "Co", "space_group": "P6_3/mmc", "lattice_lengths_A": [2.466, 2.466, 4.003], "face": "(0001)", "cells_in_the_ending": 1, "outer_planes_before_relaxing": "Co, Co at 2.0 Å", "note": "The lattice lengths are the unstrained crystal's, and the bare levels the strained film's.", "bare_work_function_eV": 5.18}, "fit": "14 cells of Co(0001) on 1 of CsICl₂(12-32), with [01-10] along [2-201], in 71.0 Å² and 124 atoms; the film is strained by +0.8% and −4.4% in the plane and +2.0% along its normal", "values": {"electron_barrier_eV": 0.85, "hole_barrier_eV": 2.35, "work_of_separation_J_per_m2": 1.2, "shortest_distance_across_A": 2.36, "interface_dipole_eV": 1.01}, "standard_errors": {}, "definitions": {"electron_barrier_eV": "The substrate's conduction edge less the Fermi level.", "hole_barrier_eV": "The Fermi level less the substrate's valence edge.", "work_of_separation_J_per_m2": "The energy to part the interface into two relaxed slabs, with the film still strained.", "shortest_distance_across_A": "The shortest distance between an atom of the substrate and one of the film.", "interface_dipole_eV": "How far joining raises the film's levels against the substrate's, from where a common vacuum level puts them."}, "search": ["the learned potential PET-MAD, with D3's dispersion, relaxed 32 placings, and has a work of separation of 1.32 J/m² for this one", "CsICl₂ ends, before relaxing and in one cell of its face, in Cl, CsI at 0.8 Å, Cl at 1.6 Å, Cl at 1.9 Å", "Co ends, before relaxing and in one cell of its face, in Co, Co at 2.0 Å", "the potential has no spin, and was given Ni in place of Co", "in the search, ferromagnetic Co kept its bulk's structure throughout"], "other_endings": [], "bonding": "shortest distance across 2.36 Å (Co–Cl, the film's atom first); contacts within 1.17 times their covalent radii and 0.7 Å of both atoms' shortest: Co–Cl 8.4 per nm² at 2.36–2.38 Å, Co–I 4.2 per nm² at 2.66–2.73 Å, Co–Cs 2.8 per nm² at 3.41–4.03 Å", "structure": {"cell_A": [[8.278, 0.0, 0.0], [-2.461, 8.578, 0.0], [0.0, 0.0, 44.8]], "symbols": "Cl Cs I Cl Cl Cs I Cl Cl Cs I Cl Cl Cs I Cl Cl Cs I Cl Cl Cs I Cl Cl Cs I Cl Cl Cs I Cl Cl Cs I Cl Cl Cs I Cl Co Co Co Co Co Co Co Co Co Co Co Co Co Co Co Co Co Co Co Co Co Co Co Co Co Co Co Co Co Co Co Co Co Co Co Co Co Co Co Co Co Co Co Co Co Co Co Co Co Co Co Co Co Co Co Co Co Co Co Co Co Co Co Co Co Co Co Co Co Co Co Co Co Co Co Co Co Co Co Co Co Co Co Co", "substrate_atoms": 40, "positions_from_the_learned_potential_A": [[5.35, 4.79, 6.62], [-0.14, 6.77, 7.7], [4.0, 6.82, 7.34], [5.12, 0.28, 8.16], [0.81, 1.18, 8.55], [3.67, 3.18, 9.49], [-0.51, 3.17, 9.38], [6.45, 5.21, 10.27], [1.82, 6.06, 10.61], [4.68, 8.16, 11.35], [0.56, 8.14, 11.43], [1.76, 1.64, 12.22], [5.4, 2.47, 12.54], [-0.0, 4.53, 13.35], [4.14, 4.53, 13.35], [2.88, 6.6, 14.16], [-1.76, 7.43, 14.48], [3.58, 0.92, 15.29], [7.72, 0.92, 15.29], [6.46, 2.99, 16.09], [1.82, 3.81, 16.42], [4.7, 5.88, 17.22], [0.56, 5.88, 17.22], [-0.7, 7.95, 18.03], [5.4, 0.2, 18.35], [-0.0, 2.27, 19.16], [4.14, 2.27, 19.16], [2.88, 4.33, 19.97], [6.5, 5.24, 20.35], [1.1, 7.24, 20.92], [5.18, 7.23, 21.23], [6.28, 0.66, 22.16], [2.02, 1.57, 22.41], [4.78, 3.65, 22.9], [0.71, 3.68, 23.15], [-0.54, 5.78, 23.82], [5.33, 4.93, 26.18], [-2.27, 8.57, 24.76], [2.28, 7.45, 25.83], [2.62, 2.48, 26.19], [5.28, 4.96, 38.18], [5.92, 6.18, 36.14], [5.28, 4.96, 34.1], [5.92, 6.18, 32.06], [5.28, 4.96, 30.01], [5.92, 6.18, 27.97], [5.39, 2.5, 38.18], [6.03, 3.73, 36.14], [5.39, 2.5, 34.1], [6.03, 3.73, 32.06], [5.39, 2.5, 30.01], [6.03, 3.73, 27.97], [5.51, 0.05, 38.18], [6.14, 1.28, 36.14], [5.51, 0.05, 34.1], [6.14, 1.28, 32.06], [5.51, 0.05, 30.01], [6.14, 1.28, 27.97], [-0.98, 6.18, 38.18], [-0.35, 7.41, 36.14], [-0.98, 6.18, 34.1], [-0.35, 7.41, 32.06], [-0.98, 6.18, 30.01], [-0.35, 7.41, 27.97], [-0.87, 3.73, 38.18], [-0.24, 4.96, 36.14], [-0.87, 3.73, 34.1], [-0.24, 4.96, 32.06], [-0.87, 3.73, 30.01], [-0.24, 4.96, 27.97], [7.52, 1.28, 38.18], [-0.12, 2.5, 36.14], [7.52, 1.28, 34.1], [-0.12, 2.5, 32.06], [7.52, 1.28, 30.01], [-0.12, 2.5, 27.97], [5.17, 7.41, 38.18], [-0.01, 0.05, 36.14], [5.17, 7.41, 34.1], [-0.01, 0.05, 32.06], [5.17, 7.41, 30.01], [-0.01, 0.05, 27.97], [1.14, 4.96, 38.18], [1.78, 6.18, 36.14], [1.14, 4.96, 34.1], [1.78, 6.18, 32.06], [1.14, 4.96, 30.01], [1.78, 6.18, 27.97], [1.25, 2.5, 38.18], [1.89, 3.73, 36.14], [1.25, 2.5, 34.1], [1.89, 3.73, 32.06], [1.25, 2.5, 30.01], [1.89, 3.73, 27.97], [1.37, 0.05, 38.18], [2.0, 1.28, 36.14], [1.37, 0.05, 34.1], [2.0, 1.28, 32.06], [1.37, 0.05, 30.01], [2.0, 1.28, 27.97], [3.16, 6.18, 38.18], [3.79, 7.41, 36.14], [3.16, 6.18, 34.1], [3.79, 7.41, 32.06], [3.16, 6.18, 30.01], [3.79, 7.41, 27.97], [3.27, 3.73, 38.18], [3.9, 4.96, 36.14], [3.27, 3.73, 34.1], [3.9, 4.96, 32.06], [3.27, 3.73, 30.01], [3.9, 4.96, 27.97], [3.38, 1.28, 38.18], [4.01, 2.5, 36.14], [3.38, 1.28, 34.1], [4.01, 2.5, 32.06], [3.38, 1.28, 30.01], [4.01, 2.5, 27.97], [1.03, 7.41, 38.18], [4.13, 0.05, 36.14], [1.03, 7.41, 34.1], [4.13, 0.05, 32.06], [1.03, 7.41, 30.01], [4.13, 0.05, 27.97]], "relaxed_positions_A": [[5.35, 4.79, 6.62], [-0.14, 6.77, 7.7], [4.0, 6.82, 7.34], [5.12, 0.28, 8.16], [0.81, 1.18, 8.55], [3.67, 3.18, 9.49], [-0.51, 3.17, 9.38], [6.45, 5.21, 10.27], [1.82, 6.06, 10.61], [4.68, 8.16, 11.35], [0.56, 8.14, 11.43], [1.76, 1.64, 12.22], [5.4, 2.47, 12.54], [0.0, 4.53, 13.35], [4.14, 4.53, 13.35], [2.88, 6.6, 14.16], [-1.76, 7.43, 14.48], [3.58, 0.92, 15.29], [7.72, 0.92, 15.29], [6.46, 2.99, 16.09], [1.82, 3.81, 16.42], [4.7, 5.88, 17.22], [0.56, 5.88, 17.22], [-0.7, 7.95, 18.03], [5.4, 0.2, 18.35], [0.0, 2.27, 19.16], [4.14, 2.27, 19.16], [2.88, 4.33, 19.97], [6.54, 5.14, 20.27], [1.08, 7.25, 21.0], [5.18, 7.22, 21.18], [6.25, 0.73, 22.14], [2.0, 1.58, 22.32], [4.76, 3.66, 22.97], [0.7, 3.69, 23.1], [-0.55, 5.77, 23.77], [5.29, 4.99, 26.09], [-2.26, 8.58, 24.73], [2.31, 7.47, 25.71], [2.65, 2.51, 26.06], [5.3, 4.93, 38.12], [5.94, 6.16, 36.08], [5.3, 4.93, 34.04], [5.9, 6.2, 32.06], [5.3, 4.92, 29.95], [5.94, 6.23, 27.99], [5.41, 2.48, 38.12], [6.05, 3.71, 36.08], [5.41, 2.48, 34.04], [6.02, 3.75, 32.06], [5.4, 2.48, 29.99], [6.04, 3.73, 27.97], [5.53, 0.03, 38.12], [6.16, 1.25, 36.08], [5.53, 0.03, 34.04], [6.12, 1.3, 32.07], [5.53, 0.01, 29.99], [6.14, 1.3, 28.08], [-0.96, 6.16, 38.12], [-0.33, 7.38, 36.08], [-0.96, 6.16, 34.04], [-0.36, 7.43, 32.06], [-0.97, 6.15, 30.01], [-0.37, 7.43, 28.1], [-0.85, 3.71, 38.12], [-0.22, 4.93, 36.08], [-0.85, 3.71, 34.04], [-0.24, 4.98, 32.06], [-0.86, 3.7, 30.0], [-0.22, 4.96, 28.09], [7.54, 1.25, 38.12], [-0.1, 2.48, 36.08], [7.54, 1.25, 34.04], [-0.13, 2.53, 32.06], [7.53, 1.25, 30.04], [-0.16, 2.52, 28.09], [5.19, 7.38, 38.12], [0.01, 0.03, 36.08], [5.19, 7.38, 34.04], [-0.02, 0.07, 32.07], [5.19, 7.35, 30.0], [-0.02, 0.08, 28.13], [1.16, 4.93, 38.12], [1.8, 6.16, 36.08], [1.16, 4.93, 34.04], [1.77, 6.2, 32.05], [1.17, 4.91, 29.99], [1.76, 6.18, 28.0], [1.27, 2.48, 38.12], [1.91, 3.71, 36.08], [1.27, 2.48, 34.04], [1.88, 3.75, 32.05], [1.28, 2.47, 29.96], [1.88, 3.72, 27.96], [1.39, 0.03, 38.12], [2.02, 1.25, 36.08], [1.39, 0.03, 34.04], [1.99, 1.31, 32.06], [1.39, 0.03, 30.03], [1.98, 1.27, 27.98], [3.18, 6.16, 38.12], [3.81, 7.38, 36.08], [3.18, 6.16, 34.04], [3.78, 7.43, 32.05], [3.17, 6.14, 29.96], [3.79, 7.44, 28.01], [3.29, 3.71, 38.12], [3.92, 4.93, 36.08], [3.29, 3.71, 34.04], [3.89, 4.98, 32.04], [3.28, 3.7, 29.95], [3.89, 4.97, 28.02], [3.4, 1.25, 38.12], [4.03, 2.48, 36.08], [3.4, 1.25, 34.04], [4.0, 2.53, 32.04], [3.4, 1.24, 29.96], [4.01, 2.48, 28.01], [1.05, 7.38, 38.12], [4.15, 0.03, 36.08], [1.05, 7.38, 34.04], [4.11, 0.08, 32.05], [1.06, 7.36, 29.99], [4.14, 0.04, 28.02]], "largest_force_eV_per_A": 0.066}, "notes_on_the_results": {"warnings": ["The joined cell has rearranged, moving an atom of Cl in CsICl₂ by 3.4 Å, and another search could end elsewhere.", "The crystals have begun to react or mix, and the values include that. These atoms have lost at least half of their shortest bonds to their own crystal, and are bonded to the other: 2 Cl of CsICl₂ (from I to Co) and 1 I of CsICl₂ (from Cl to Co)."]}, "run_times": ["structure search with the learned potential PET-MAD and D3 (124 atoms): 286 s on 16 vCPUs (AMD EPYC).", "r²SCAN+rVV10 potentials and edges of a bulk crystal in our DFT code (4 atoms): 6 s on 16 vCPUs (Intel Xeon).", "HSE06 band edges of a bulk crystal in our DFT code (4 atoms): 6 s on 16 vCPUs (AMD EPYC).", "r²SCAN+rVV10 relaxation of a slab in our DFT code, 3 runs (40 to 124 atoms): 90 to 1,273 s each on 16 vCPUs (Intel Xeon).", "r²SCAN+rVV10 single point of a slab in our DFT code (124 atoms): 927 s on 60 vCPUs (Intel Xeon).", "r²SCAN+rVV10 single point of a slab in our DFT code, 2 runs (40 to 84 atoms): 67 to 100 s each on 16 vCPUs (AMD EPYC, Intel Xeon)."]}